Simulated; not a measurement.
{"series": "Wet etching by water, helped by H₃PO₄, with 3 further water molecules: Si(OH)–NHSiH₃, with OH or NHSiH₃ on the centre", "what_changes": "the number of NHSiH₃ groups on the centre", "about": "These values are gathered from the members' own records, and the series may have further members that aren't given here. A pair of members is compared in the methods that have both. The methods disagree on it if two put it in opposite orders, each by more than any stated margin, and it's otherwise too close to tell if one is within that margin. Signs are counted likewise. A percentage is null where the mean size is within the margin. Agreement between methods doesn't show that they're right.", "quantities": [{"quantity": "the free-energy barrier at 25 °C, in kJ/mol, as the largest rise from the separate reactants, their complex or an intermediate", "methods_and_checks": ["Each cluster is a free molecule, whose name gives the bond that breaks after a dash, or as atoms 1 and 2 of its SMILES, and one step's rate isn't a film's etch rate. The functionals' values are def2-TZVPD single points by PySCF 2.15.1, in SMD water unless another continuum is named, on B3LYP-D4's structures, which a learned potential proposed, and with B3LYP-D4's vibrations. Any CCSD(T) is Psi4 1.11's DLPNO, with MP2's correction to the basis limit and ωB97M-V's solvation. The separate reactants are the cluster alone, and the etchant with its waters, each at 1 mol/L but for water, which is pure. Every method's barrier is along the path whose top is the lowest found by ωB97M-V, though it may start from a minimum beside that path, and every method's highest free energy is on that same path, which needn't be the lowest by the other methods. These calculations missed their check against measurements. ωB97M-V's barriers are 13 kJ/mol (17%) off on average for molecules in water, and order 49 of 53 clearly different pairs rightly, but its differences are about as far off as the measured ones are large. Against films' etch rates it's 27 kJ/mol (30%) off for Si, Ge and their compounds, and 44 (54%) too low for metals' oxides. It orders only 24 of 35 clear pairs of films rightly, and wrongly makes nitride faster than silica in dilute HF, and Ge slower than Si in H₂O₂.", "Water's own path also runs in such a bath, so a barrier above water's doesn't mean that this etchant slows the step."], "members": [{"member": "Si(OH)₃–NHSiH₃", "note": "Associative.", "ωB97M-V": 40.7, "PBE0-D3(BJ)": 40.6, "r²SCAN-D4": 35.1, "LC-ωPBE-D3(BJ)": 41.6, "ωB97M-V in C-PCM": 44.1}, {"member": "Si(NHSiH₃)(OH)₂–NHSiH₃", "note": "Associative. Its record lists a doubt.", "ωB97M-V": 50.8, "PBE0-D3(BJ)": 50.3, "r²SCAN-D4": 46.5, "LC-ωPBE-D3(BJ)": 50.4, "ωB97M-V in C-PCM": 55.9}, {"member": "Si(NHSiH₃)₂(OH)–NHSiH₃", "note": "Associative. Its record lists a doubt.", "ωB97M-V": 54.1, "PBE0-D3(BJ)": 56.4, "r²SCAN-D4": 54.8, "LC-ωPBE-D3(BJ)": 48.6, "ωB97M-V in C-PCM": 65.9}], "agreement": {"margin": 4.0, "all methods": {"on_each_member's_sign": {"agree": 3, "disagree": 0}, "on_each_pair's_order": {"agree": 2, "disagree": 0, "too_close_to_tell": 1}}, "PBE0-D3(BJ) against ωB97M-V": {"on_each_member's_sign": {"agree": 3, "disagree": 0}, "on_each_pair's_order": {"agree": 2, "disagree": 0, "too_close_to_tell": 1}, "mean_difference": 0.567, "mean_absolute_difference_as_percent_of_the_mean_size": 2.0, "mean_absolute_difference_in_changes_between_members_as_percent_of_their_mean_size": 20.9}, "r²SCAN-D4 against ωB97M-V": {"on_each_member's_sign": {"agree": 3, "disagree": 0}, "on_each_pair's_order": {"agree": 2, "disagree": 0, "too_close_to_tell": 1}, "mean_difference": -3.07, "mean_absolute_difference_as_percent_of_the_mean_size": 7.3, "mean_absolute_difference_in_changes_between_members_as_percent_of_their_mean_size": 47.0}, "LC-ωPBE-D3(BJ) against ωB97M-V": {"on_each_member's_sign": {"agree": 3, "disagree": 0}, "on_each_pair's_order": {"agree": 2, "disagree": 0, "too_close_to_tell": 1}, "mean_difference": -1.67, "mean_absolute_difference_as_percent_of_the_mean_size": 4.7, "mean_absolute_difference_in_changes_between_members_as_percent_of_their_mean_size": 47.8}, "ωB97M-V in C-PCM against ωB97M-V": {"on_each_member's_sign": {"agree": 3, "disagree": 0}, "on_each_pair's_order": {"agree": 2, "disagree": 0, "too_close_to_tell": 1}, "mean_difference": 6.77, "mean_absolute_difference_as_percent_of_the_mean_size": 13.9, "mean_absolute_difference_in_changes_between_members_as_percent_of_their_mean_size": 62.7}}}, {"quantity": "the path's highest free energy above the separate reactants at 25 °C, in kJ/mol", "methods_and_checks": ["Each cluster is a free molecule, whose name gives the bond that breaks after a dash, or as atoms 1 and 2 of its SMILES, and one step's rate isn't a film's etch rate. The functionals' values are def2-TZVPD single points by PySCF 2.15.1, in SMD water unless another continuum is named, on B3LYP-D4's structures, which a learned potential proposed, and with B3LYP-D4's vibrations. Any CCSD(T) is Psi4 1.11's DLPNO, with MP2's correction to the basis limit and ωB97M-V's solvation. The separate reactants are the cluster alone, and the etchant with its waters, each at 1 mol/L but for water, which is pure. Every method's barrier is along the path whose top is the lowest found by ωB97M-V, though it may start from a minimum beside that path, and every method's highest free energy is on that same path, which needn't be the lowest by the other methods. These calculations missed their check against measurements. ωB97M-V's barriers are 13 kJ/mol (17%) off on average for molecules in water, and order 49 of 53 clearly different pairs rightly, but its differences are about as far off as the measured ones are large. Against films' etch rates it's 27 kJ/mol (30%) off for Si, Ge and their compounds, and 44 (54%) too low for metals' oxides. It orders only 24 of 35 clear pairs of films rightly, and wrongly makes nitride faster than silica in dilute HF, and Ge slower than Si in H₂O₂.", "Water's own path also runs in such a bath, so a barrier above water's doesn't mean that this etchant slows the step."], "members": [{"member": "Si(OH)₃–NHSiH₃", "ωB97M-V": 40.7, "PBE0-D3(BJ)": 40.6, "r²SCAN-D4": 35.1, "LC-ωPBE-D3(BJ)": 41.6, "ωB97M-V in C-PCM": 44.1}, {"member": "Si(NHSiH₃)(OH)₂–NHSiH₃", "ωB97M-V": 50.8, "PBE0-D3(BJ)": 50.3, "r²SCAN-D4": 46.5, "LC-ωPBE-D3(BJ)": 50.4, "ωB97M-V in C-PCM": 55.9}, {"member": "Si(NHSiH₃)₂(OH)–NHSiH₃", "ωB97M-V": 54.1, "PBE0-D3(BJ)": 56.4, "r²SCAN-D4": 54.8, "LC-ωPBE-D3(BJ)": 48.6, "ωB97M-V in C-PCM": 65.9}], "agreement": {"margin": 4.0, "all methods": {"on_each_member's_sign": {"agree": 3, "disagree": 0}, "on_each_pair's_order": {"agree": 2, "disagree": 0, "too_close_to_tell": 1}}, "PBE0-D3(BJ) against ωB97M-V": {"on_each_member's_sign": {"agree": 3, "disagree": 0}, "on_each_pair's_order": {"agree": 2, "disagree": 0, "too_close_to_tell": 1}, "mean_difference": 0.567, "mean_absolute_difference_as_percent_of_the_mean_size": 2.0, "mean_absolute_difference_in_changes_between_members_as_percent_of_their_mean_size": 20.9}, "r²SCAN-D4 against ωB97M-V": {"on_each_member's_sign": {"agree": 3, "disagree": 0}, "on_each_pair's_order": {"agree": 2, "disagree": 0, "too_close_to_tell": 1}, "mean_difference": -3.07, "mean_absolute_difference_as_percent_of_the_mean_size": 7.3, "mean_absolute_difference_in_changes_between_members_as_percent_of_their_mean_size": 47.0}, "LC-ωPBE-D3(BJ) against ωB97M-V": {"on_each_member's_sign": {"agree": 3, "disagree": 0}, "on_each_pair's_order": {"agree": 2, "disagree": 0, "too_close_to_tell": 1}, "mean_difference": -1.67, "mean_absolute_difference_as_percent_of_the_mean_size": 4.7, "mean_absolute_difference_in_changes_between_members_as_percent_of_their_mean_size": 47.8}, "ωB97M-V in C-PCM against ωB97M-V": {"on_each_member's_sign": {"agree": 3, "disagree": 0}, "on_each_pair's_order": {"agree": 2, "disagree": 0, "too_close_to_tell": 1}, "mean_difference": 6.77, "mean_absolute_difference_as_percent_of_the_mean_size": 13.9, "mean_absolute_difference_in_changes_between_members_as_percent_of_their_mean_size": 62.7}}}]}